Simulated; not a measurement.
{"formula": "YNiRhGe2", "space_group": "P4/nmm", "property": "orbital make-up of the electronic states", "method": {"name": "r²SCAN, with Löwdin's projections of the states", "program": "our DFT code", "known_error": "In our tests on 61 crystals, our DFT code and VASP agreed within 0.05 eV on a centre and 1 point on a share nine times in ten, but another choice of orbitals often changes a share by 10 to 60% of itself, and typically moves a centre by 0.1 eV, or by 0.3 for an early metal's d and 0.7 for a metal's p."}, "notes": ["Our DFT code projects the states on free atoms' orbitals, made orthogonal by Löwdin's method, and our own script averages over energy, so counts and shares are approximate.", "A shell's centre is the mean energy of the middle 80% of its filled states, over all its element's atoms, and its marks are the means around their 10% and 90% points. Its count includes its share of the bonds, so a formally empty shell has one too.", "Energies are from the Fermi level, and states are counted down to −12 eV, or −17 for Y 4d, Ge 4s and Ge 4p. A shell may have gaps between its marks, so its centre is a mean and needn't be a level. Weight in a distant band can pull a mark far out, and the centre too.", "Densities of states are of both spins, and are converged to about 5%, except beside narrow peaks and in dips. Those at the Fermi level are averaged over about 0.1 eV, so beside a steep edge they take in its tail.", "The rest of the states lies in shells that aren't named, such as most elements' outer s, or in no orbital, as between the atoms. Most metals' empty p shells aren't projected on, so their neighbours' counts and shares take in part of that weight.", "The d shell of Y is wide enough to take in part of the neighbours' states, so its weight in the filled states and at the Fermi level can be too high."], "structure": {"origin_choice": 2, "cell": {"a": 4.104, "c": 9.764}, "sites": [["Y", "2c", 0.25, 0.25, 0.2594], ["Rh", "2a", 0.75, 0.25, 0], ["Ni", "2c", 0.25, 0.25, 0.622], ["Ge", "2b", 0.75, 0.25, 0.5], ["Ge", "2c", 0.25, 0.25, 0.8605]], "relaxed_in": "r²SCAN", "starting_structure": "a guess, made by putting other elements into a known structure and scaling its cell"}, "values": {"filled_shells": {"Y 4d": {"electrons_per_atom": 2.1, "centre_eV": -2.9, "lower_mark_eV": -8.3, "upper_mark_eV": -0.4}, "Rh 4d": {"electrons_per_atom": 8.3, "centre_eV": -2.93, "lower_mark_eV": -4.9, "upper_mark_eV": -1.3}, "Ni 3d": {"electrons_per_atom": 8.9, "centre_eV": -2.38, "lower_mark_eV": -3.9, "upper_mark_eV": -1.2}, "Ge 4s": {"electrons_per_atom": 1.4, "centre_eV": -9.34, "lower_mark_eV": -11.2, "upper_mark_eV": -4.5}, "Ge 4p": {"electrons_per_atom": 2.9, "centre_eV": -3.72, "lower_mark_eV": -6.5, "upper_mark_eV": -0.9}}, "states_at_the_fermi_level_per_eV_per_atom": 0.33, "mean_states_per_eV_per_atom_in_ranges_from_the_fermi_level": {"−1.5 to 0 eV": 0.57, "−0.3 to 0 eV": 0.32, "0 to 0.3 eV": 0.37, "0 to 1.5 eV": 0.42}, "shares_at_the_fermi_level_percent": {"Y 4d": 28, "Ge 4p": 25, "Ni 3d": 21, "Rh 4d": 16, "Ge 4s": 4, "the rest": 6}, "states_at_the_fermi_level_per_eV_per_atom_of_its_element": {"Y 4d": 0.48, "Rh 4d": 0.27, "Ni 3d": 0.35, "Ge 4s": 0.035, "Ge 4p": 0.2}}, "ground_state": {"method": "r²SCAN", "program": "our DFT code", "energy_above_hull_meV_per_atom": 0, "magnetic_order": "none"}, "notes_on_the_results": {"notes": ["Within 1.5 eV of the Fermi level the density of states, per eV and atom and averaged over about 0.1 eV, is highest (0.97) at the lower end of that range. Within 1.5 eV of the Fermi level it is lowest (0.31) at −0.15 eV."]}, "run_times": {"this_property": ["Our DFT code, r²SCAN single point with density of states (10 atoms, 324 k-points, 1,792-point k-mesh for the density of states): 27 s on 16 vCPUs (Intel Xeon)."]}}